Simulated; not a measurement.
{"reaction": "Hf(NH2)3I + NH3 → Hf(NH2)4 + HI", "what": "Protolysis in the gas: the NH2 of NH3 takes the place of I on Hf, and that leaves with its H.", "about": "One reaction of two uncharged molecules in the gas. The first is a precursor for atomic layer or chemical vapour deposition, a fragment of one or the product of its earlier exchanges, and the other a co-reactant, etchant, by-product or radical that it may meet. Such reactions run where doses overlap, and are only analogues of those on a surface. The reaction was listed by rule, so the same pair may react faster in another way, and its molecules may never have been made. Each is taken as a monomer, though some, such as BH3 and many of Al's, dimerise. Formulas show which atoms are joined, and no multiple bonds.", "method": {"program": "PySCF 2.15.1, in Gaussian basis sets with density fitting. Elements beyond Kr have scalar-relativistic core potentials, and lighter ones no relativity.", "search": "The learned potential OrbMol-v2 searched each molecule's shapes, conformers and spins. It sought the path from random guesses with the bonds half made, and by drawing the free molecules together, and followed each saddle down on both sides. Isomers of one complex are taken to interconvert freely.", "structures": "The lowest few forms of each molecule and the lowest path's saddles were relaxed in ωB97X-D3(BJ), in def2-TZVP with def2-SVP on C and H. So were that path's intermediates, and the reactants' complex and the deepest one where the potential binds them by over 34 kJ/mol, in one whole spin. That functional also gave the harmonic vibrations (by finite differences), the dipoles, the Mayer bond orders and the Hirshfeld charges, whose free atoms are spherical, spin-restricted Hartree–Fock ones.", "energies": "Single points on those structures in def2-TZVPD, with no counterpoise correction. ωB97M-V is the main method, and each molecule has the spin that is lowest in it. Open shells are unrestricted, and so is a singlet saddle, pair's complex or molecule with a partly filled d shell, where ωB97X-D3(BJ) finds that lower. Those states were tested for stability only in that functional, from which the others start. The d⁰ molecules of Cr, Ru and Os were tested too, unless a doubt says otherwise, but are taken as open shells only where all four functionals prefer that by 8 kJ/mol or more, since exact exchange favours it. Other singlet molecules are restricted and untested. r²SCAN has no exact exchange, and usually puts barriers too low. Spin–orbit coupling is left out, but for the levels of free O, OH and halogen atoms, which are from separate first-order PBE0 runs in our DFT code.", "CCSD(T)": "On restricted Hartree–Fock orbitals with a frozen core, in def2-TZVPP, plus MP2's change on going to def2-QZVPP. It isn't extrapolated to a complete basis. Transition metals' outer s and p shells, and the d shells of Ga to Br and In to I, are correlated in these valence bases with no counterpoise correction, which overbinds their saddles and complexes (by up to 26 kJ/mol, or 39%, in a few tests in MP2).", "thermal_terms": "Ideal gases at 1 bar, of rigid rotors with unscaled harmonic vibrations, each in one conformer. The entropy of modes under about 100 cm⁻¹ is damped by Grimme's formula. All the methods share these terms.", "rates": "Transition-state theory from the free reactants over each saddle, with Eckart's tunnelling. That is in series with their meeting, as hard spheres 5 Å across, and with the products' parting, by detailed balance with such a meeting (or for a single product, with its falling apart at kT/h). They're forward rates, in the limit of high pressure, with any complex in a steady state. An error of 10 kJ/mol changes one eightfold at 300 °C. The shared entropies' error can be tenfold too, and isn't in the spread."}, "known_errors": ["Against measurements on small molecules, ωB97M-V missed three of our five marks. Its reaction enthalpies are off by 7 kJ/mol on average (8%) in 27 cases with no transition metal, which passed, and by 20 (24%) in 14 with one, which missed. Its 16 rates of abstraction are off threefold on average, which passed. Its 12 other rates are off twentyfold, and their changes between like cases by 106%, which missed. The worst are its only two of transition metals: Ti(NMe2)4 with NH3 is ten million times too slow, for no known reason, and Fe(CO)4 with H2, which changes spin, 20,000 times too fast. Its 20 activation energies are off by 7 kJ/mol (42%), which missed. In that order CCSD(T), which lacks that Ti case, is off by 6%, 16%, elevenfold, eightfold and 21%. Four more cases have no calculated rate. Nearly all the rates are of silanes and germanes, and none is of Mo, W, Ru, Rh or Ir, nor of an exchange between centres, a silylation, an addition to an oxo or a transfer of O.", "In 47 random cases with a rate, most of them small, a separate search from other random starts gave one over ten times higher in 1 (2%), by 300,000 times, and over ten times lower in 2.", "DFT refines only the potential's lowest saddle for a stage, unless that fails. "], "molecules": {"Hf(NH2)3I": {"spin": "singlet", "reacting_bonds": ["Hf–I 2.72 Å, order 1.00"], "charges_e": ["Hf +0.70"], "dipole_D": 3.15, "symmetry_number": 3}, "NH3": {"spin": "singlet", "reacting_bonds": ["H–N 1.01 Å, order 1.00"], "dipole_D": 1.7, "symmetry_number": 3}, "Hf(NH2)4": {"spin": "singlet", "reacting_bonds": ["Hf–N 2.05 Å, order 1.09"], "charges_e": ["Hf +0.78"], "dipole_D": 0.0, "symmetry_number": 2}, "HI": {"spin": "singlet", "reacting_bonds": ["H–I 1.61 Å, order 0.99"], "dipole_D": 0.51, "symmetry_number": 1}}, "reaction_enthalpy_at_298_K_kJ_mol": {"ωB97M-V": 95.8, "PW6B95-D3(BJ)": 102.5, "PBE0-D3(BJ)": 104.4, "r²SCAN-D4": 101.5, "CCSD(T)": 99.2, "range": "8.6 kJ/mol, 9% of their mean size", "signs": "agree"}, "of_which_zero_point_kJ_mol": -15.3, "reaction_entropy_at_298_K_J_mol_K": 7.3, "ωB97M-V_reaction_free_energy_at_1_bar_kJ_mol": {"100 °C": 92.9, "200 °C": 91.6, "300 °C": 90.1, "400 °C": 88.3}, "paths": [{"whole_spin": "singlet", "tries": 76, "path": "The lowest found. A lower one may exist.", "stages": [{"no_barrier": "On the potential the free products can fall together into the reactants' complex with no barrier. ωB97X-D3(BJ) single points at 19 places on that approach, from +1 to -221 kJ/mol over those molecules in their lowest spins, show none over 4 kJ/mol, though one between two of them wouldn't show, and that functional and basis tend to bind more than ωB97M-V does."}], "lowest_complexes_found": [{"what": "the reactants' complex", "enthalpy_over_the_free_reactants_at_298_K_kJ_mol": {"ωB97M-V": -69.8, "PW6B95-D3(BJ)": -62.2, "PBE0-D3(BJ)": -63.3, "r²SCAN-D4": -64.1, "range": "7.6 kJ/mol, 12% of their mean size", "signs": "agree"}, "entropy_at_298_K_J_mol_K": -131.7, "parting": ["Hf–I 2.78 Å, order 0.85", "H–N 1.02 Å, order 0.97"], "forming": ["Hf–N 2.46 Å, order 0.30", "H–I 3.32 Å, order 0.00"], "charge_on_the_first_reactants_atoms_e": -0.24}]}], "rates": {"no_saddle": "The methods enter only by the reaction's free energy, so their agreement says nothing of the rate's error.", "°C": [100, 200, 300, 400], "log10_rate_constant_cm3_per_molecule_and_s": {"ωB97M-V": [-22.6, -19.7, -17.7, -16.3], "PW6B95-D3(BJ)": [-23.6, -20.4, -18.3, -16.9], "PBE0-D3(BJ)": [-23.8, -20.6, -18.5, -17.0], "r²SCAN-D4": [-23.4, -20.3, -18.3, -16.8], "CCSD(T)": [-23.1, -20.1, -18.0, -16.6], "range": [1.2, 0.9, 0.8, 0.7]}, "ωB97M-V_log10_chance_per_collision": [-13.4, -10.5, -8.6, -7.2], "ωB97M-V_limited_at_300_°C_by": "the products' parting, so this is only a ceiling, and the need to line up can make the real rate far lower"}, "run_times": ["search over shapes, conformers and spins, with the learned potential OrbMol-v2, 4 runs (2 to 13 atoms): 7 to 61 s each on 4 vCPUs (AMD EPYC, Intel Xeon).", "ωB97X-D3(BJ) relaxations and vibrations, and single points in four functionals, in PySCF, 2 runs (11 to 13 atoms): 520 to 875 s each on 8 vCPUs (AMD EPYC).", "ωB97X-D3(BJ) relaxations and vibrations, and single points in four functionals, in PySCF, 2 runs (2 to 4 atoms): 11 to 16 s each on 4 vCPUs (AMD EPYC).", "search for a reaction's path, with the learned potential OrbMol-v2 (15 atoms): 611 s on 16 vCPUs (AMD EPYC).", "ωB97X-D3(BJ) single points along a path, in PySCF (15 atoms): 193 s on 8 vCPUs (AMD EPYC).", "ωB97X-D3(BJ) relaxation of a complex, its vibrations, and single points in four functionals, in PySCF (15 atoms): 753 s on 8 vCPUs (AMD EPYC).", "CCSD(T) in a triple-zeta basis, and MP2 in that and a quadruple-zeta one, in PySCF, 2 runs (11 to 13 atoms): 837 to 985 s each on 16 vCPUs (AMD EPYC).", "CCSD(T) in a triple-zeta basis, and MP2 in that and a quadruple-zeta one, in PySCF, 2 runs (2 to 4 atoms): 5 to 8 s each on 4 vCPUs (AMD EPYC)."]}